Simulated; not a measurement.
{"property": "local vibrational modes of a defect", "host": "wurtzite AlN", "formula": "AlN", "defect": "C on a site of N paired with O on a site of N", "symbol": "C_N–O_N", "charge": "0", "space_group_of_the_host": "P6_3mc", "series": ["Local modes of C on a site of N paired with another defect, in wurtzite AlN", "Local modes of C_N–O_N in wurtzite AlN, by charge", "Local modes of C_N–O_N(0) across hosts"], "method": "Every value is calculated by DFT, and not measured, in the plane-wave PAW program VASP 6.6.1, and is in the meta-GGA r²SCAN unless it's under another method's name. The cell has 72 sites, on the lattice of r²SCAN in our DFT code, with one mean-value k-point, a cutoff of 500 eV and the PAW files Al, C_GW_new, N_GW_new and O_GW_new. Each run began with a rough one in PBEsol. The form and spin that it starts from were the lowest at this charge in HSE06, in a search of many sites, shapes and spins in our DFT code, on an earlier build, in which this charge is stable for some Fermi levels. That leaves out states whose carrier spreads into the host's bands. Such a search misses a lower form in about 4% of cases. r²SCAN relaxed that start, and moved each light atom (C#1 and O#2) by ±0.02 Å along three axes. The other force constants began as the perfect supercell's in r²SCAN, with guessed springs for new bonds. Those that a local mode needs were then calculated, by further moves along it, until at least 95% of it lay along calculated moves. That analysis is by our own code. To compare methods, the screened hybrid HSE06 and the GGAs PBEsol and RPBE were each set to relax the defect in that cell, and to move one light atom there along its stiffest axis. All keep that one lattice. Each method's own would change its values. There is no dispersion term, spin–orbit coupling, temperature or zero-point expansion of the lattice.", "lab_check": "For modes of heavier atoms, r²SCAN passed a check against 45 measured lines in semiconductors, with none in an oxide. It found no mode for one. Its harmonic values of the rest were 2.0% off on average and 9% at worst, and its changes between defects in one host were 8% off, with the right sign in 269 of the 270 that were over 3%. HSE06 was about 2% off, and PBEsol and RPBE 3 to 4% too low. Over both H and heavier atoms, 45 isotope shifts were 4.6% off. Most of the measured lines were read in abstracts, reviews and tables, and no mode in a gap of the host's bands was among them.", "known_error": "In 95 defects in oxides, nitrides and other crystals with wide gaps, a cell of about twice this size changed local modes by 0.5% on average and 2.6% at most, but for one that relaxed otherwise. A 2×2×2 k-mesh changed those of about 120 defects by 0.2% on average and 3% at most. Harder PAW files at 950 eV changed 115 defects' modes by 0.5% on average and 7% at most. Moving every atom changed three defects' by at most 0.2%. A mode near a band's edge can count as local in one cell and not in another, and one can be missed if it's weakly localised, above all in a gap, or if it lies mostly on a displaced neighbour. Under 1,000 cm⁻¹ HSE06's values, which come from its forces, are now and then rough. ", "definitions": "A local mode here lies outside the perfect crystal's phonon bands (over 1% above their top, or in a gap and 2.5% clear of them), and has at least 30% of its kinetic energy on the light atoms and their neighbours. The defect's other atoms may have modes of their own, which are given apart, and only where they were calculated and lie over 2% above the bands. The point group is that of the atoms within about 3 Å of the defect, to 0.05 Å. Modes that it makes degenerate are given as one, at their mean, since the cell's shape and its k-points can split them, and can lower the point group too. Wavenumbers are harmonic unless they're called anharmonic, and are for each element's commonest isotope. Whether a mode shows in infrared absorption or Raman scattering isn't calculated. A light atom's force constants and own wavenumbers are with every other atom held, along its three principal axes, and aren't lines of a spectrum. Its quartiles are those of the wavenumbers among which its kinetic energy along that axis is shared once all atoms move. Inside the host's bands these are rough, since they rest mostly on the perfect crystal's force constants, and are no sharp lines. A small v is a vacancy.", "structure_in_r²SCAN": {"shape": "One C lies on a 4-fold site of N, with 4 Al at 1.88 to 1.90 Å. One O lies on a 4-fold site of N, with 4 Al at 1.94 to 2.02 Å. Those two atoms are 3.13 Å apart.", "point_group": "Cs", "atoms_Å": {"C#1": "0.000 0.000 0.000", "O#2": "-1.561 0.902 -2.557", "Al#3": "0.084 -0.049 -1.881", "Al#4": "-1.546 0.890 0.606", "Al#5": "1.573 0.892 0.585", "Al#6": "0.011 -1.809 0.584", "Al#7": "-1.540 2.720 -1.889", "Al#8": "-3.128 -0.030 -1.889", "Al#9": "-1.529 0.886 -4.499"}, "largest_force_left_eV/Å": 0.006}, "electrons_in_r²SCAN": {"net_spin_μB": 0, "least_gap_within_one_spin_at_the_k_point_eV": 4.78, "energies_of_other_net_spins_above_it_unrelaxed_eV": {"2 μB": 4.98}}, "top_of_the_host's_phonon_bands_in_r²SCAN": "898 cm⁻¹, from the force constants of a perfect cell of 160 sites. Those lack the long-range field of the longest longitudinal optical waves, which may lie higher, or in a gap. Without that field a gap among the optical bands can also close, and a mode in it then isn't listed.", "local_modes": "In r²SCAN none was found about C#1 and O#2, whose motion is shared among the host's own modes, or only weakly localised.", "light_atoms_in_r²SCAN": [{"atom": "C#1", "neighbours_Å": {"Al#3": 1.883, "Al#4": 1.885, "Al#5": 1.901, "Al#6": 1.901}, "principal_axes": [{"axis": "-0.73 0.41 0.55", "force_constant_eV/Å²": 27.6, "own_wavenumber_cm⁻¹": 791, "quartiles_cm⁻¹": [780, 890, 890]}, {"axis": "-0.50 -0.87 -0.02", "force_constant_eV/Å²": 25.3, "own_wavenumber_cm⁻¹": 758, "quartiles_cm⁻¹": [740, 800, 870]}, {"axis": "-0.47 0.29 -0.83", "force_constant_eV/Å²": 24.2, "own_wavenumber_cm⁻¹": 741, "quartiles_cm⁻¹": [710, 800, 860]}]}, {"atom": "O#2", "neighbours_Å": {"Al#7": 1.937, "Al#8": 1.941, "Al#9": 1.943, "Al#3": 2.017}, "principal_axes": [{"axis": "-0.06 0.26 0.96", "force_constant_eV/Å²": 13.9, "own_wavenumber_cm⁻¹": 487, "quartiles_cm⁻¹": [470, 490, 500]}, {"axis": "0.50 0.84 -0.19", "force_constant_eV/Å²": 13.6, "own_wavenumber_cm⁻¹": 481, "quartiles_cm⁻¹": [420, 500, 510]}, {"axis": "0.86 -0.47 0.18", "force_constant_eV/Å²": 11.1, "own_wavenumber_cm⁻¹": 435, "quartiles_cm⁻¹": [390, 440, 460]}]}], "own_wavenumber_of_C#1_along_its_stiffest_axis": {"by_method_cm⁻¹": {"r²SCAN": 791, "HSE06": 787, "PBEsol": 772, "RPBE": 780}, "methods'_range_as_%_of_their_mean": 2.4}, "bonds_by_method_Å": {"mean from C#1 to Al#3, Al#4, Al#5 and Al#6": {"r²SCAN": 1.892, "HSE06": 1.893, "PBEsol": 1.895, "RPBE": 1.893}, "mean from O#2 to Al#7, Al#8 and Al#9": {"r²SCAN": 1.94, "HSE06": 1.941, "PBEsol": 1.94, "RPBE": 1.943}}, "host_crystal": {"primitive_cell_Å": ["3.1071 0.0000 0.0000", "-1.5536 2.6908 0.0000", "0.0000 0.0000 4.9789"], "supercell_matrices": {"72 sites": [[-3, -1, -1], [3, 1, -1], [0, -3, 1]]}}, "run_times": ["r²SCAN relaxation, force constants and local modes, in VASP, in the small cell (72 atoms): 2,523 s on 16 vCPUs (Intel Xeon).", "HSE06 relaxation and displacements, in VASP, in the small cell (72 atoms): 329 s on 16 vCPUs (Intel Xeon).", "PBEsol relaxation and displacements, in VASP, in the small cell (72 atoms): 88 s on 16 vCPUs (Intel Xeon).", "RPBE relaxation and displacements, in VASP, in the small cell (72 atoms): 102 s on 16 vCPUs (Intel Xeon).", "r²SCAN single point at another spin, in VASP, in the small cell (72 atoms): 128 s on 16 vCPUs (AMD EPYC)."]}